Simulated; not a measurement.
{"material": "Im-3m Ir₃Ge₇(100) on Imma Zn₂SnO₄(001) [spinel (100)]", "family": "metals on semiconductors and insulators", "design": {"substrate": "Zn2SnO4", "film": "Ir3Ge7", "fit": 1}, "method": "One abrupt interface between two stoichiometric slabs in vacuum, at 0 K, with the film strained to the substrate. Indices are on the axes of each space group's standard setting. Each crystal was relaxed beforehand in r²SCAN+rVV10 in VASP. The learned potential PET-MAD ranked its faces and endings, and with D3 chose the arrangement, and but for magnetic metals and some other magnets set the film's thinning and inner displacements and each slab's far face, which DFT holds as they are. r²SCAN+rVV10 in our DFT code (PAW, 480 eV, dipole correction) relaxed up to 6 Å on each side of the interface, and the same atoms of each slab alone, for up to three pairs of endings. The values are those of the pair with the highest work of separation less the cost of its two cuts, which is the potential's less what the bare slabs gain in DFT. That pair's bare film is then compared, by its shape, with a table, made once beforehand, of the substrates that this library's calculations relaxed for the same cut of its face. Here the most like of them lies clearly above the lowest in a cell that tiles this one, of those with no more paired anions. So the film is also started from that lowest slab, strained to fit, and relaxed and run in the same way as the search's. It ends 0.21 J/m² lower, so the work of separation, the film's bare levels and the dipole are that film's. Band edges are those of the unstrained bulk crystals in HSE06, plus any spin–orbit shift, lined up by the atoms' potentials in each slab's middle, and followed to the interface along any field there. The spin–orbit shifts of Zn₂SnO₄ are from r²SCAN in VASP.", "check_against_measurements": {"summary": "The barriers were compared with published measurements on 249 pairs, whatever face was measured and with a pair's two barriers related by its measured gap, and were 0.45 eV off for electrons and 0.53 for holes (root mean square), with the largest misses on wide gaps. Their differences between two substrates under one metal beat predicting none, though for electrons only narrowly without the gaps of over 5 eV, but those between two metals on one substrate didn't: they were 0.44 eV off against 0.38, though 70% of those measured at 0.2 eV or more had the right sign. The works were compared with those of 62 pairs, mostly from liquid drops on ceramics or glass and then raised by 28% (the median by which the solid metals' calculated surface energies exceed their liquids' measured surface tensions), and were 0.76 J/m² too high on average, most of all on nitrides, SiC and diamond, and their differences were worse than predicting none (1.04 against 0.54 J/m²). The dipole is unchecked. Where two metals' barriers were calculated to differ by 0.65 eV or more, the measured difference was typically a third of that, so a ranking of metals is the calculation's, and may not hold in real contacts. The 25 electron barriers that were calculated at 0.6 eV or less, with 1.5 eV or more for holes, were 0.5 eV too low on average. About a fifth of the library was added after this comparison: most of its magnets, ordered alloys and semimetals, every crystal of over 24 atoms, and those with Pr, Nd or a noble gas. Eleven electron barriers with those metals, seven of them Cr's, were then 0.77 eV off, or 0.43 without Cr on BN, which was 2.2 eV too low. Three more were stopped unfinished.", "properties": {"electron barrier": {"bar": "missed, with an error in a change of substrate of 0.63 eV, against a bar of 0.40 and 1.31 for predicting no change", "least_change_taken_as_resolved": "0.65 eV"}, "hole barrier": {"bar": "missed, with an error in a change of substrate of 0.80 eV, against a bar of 0.40 and 1.71 for predicting no change", "least_change_taken_as_resolved": "0.8 eV"}}, "failed": {"a barrier's change between two metals on one substrate": "an error of 0.44 eV, against a bar of 0.40 and 0.38 for predicting no change", "work of separation": "an error in a change of 1.04 J/m², against a bar of 0.45 and 0.54 for predicting no change"}}, "known_limit": "Against measurements of liquid metals on crystals with a gap, this method's works of separation did worse than predicting no change. They are those of ideal, clean faces, and can be many times the measured ones, above all on diamond, SiC and nitrides. Our DFT code often warns that a k-mesh, which is shifted off Γ, lacks the crystal's symmetry. For 107 bulk crystals with that warning, the HSE06 gaps were within 0.1 eV of VASP's. Its effect on the slabs is untested.", "warnings": ["Zn₂SnO₄ is a small ordered cell, which stands for a crystal whose mixed atoms are usually disordered. Its gap and band edges may differ from a random one's by a few tenths of an eV.", "Nothing tests how far the two crystals would react in time, or whether this interface could be grown. Other faces, endings or oxygen contents can give very different values."], "caution": "Some of these results are doubtful; see the notes after them.", "substrate": {"formula": "Zn2SnO4", "space_group": "Imma", "lattice_lengths_A": [5.984, 6.236, 8.66], "face": "(001)", "cells_in_the_ending": 1, "outer_planes_before_relaxing": "Zn, Zn₂O₄ at 0.9 Å, Zn at 1.9 Å", "on_the_relaxed_bare_face": "each element's outermost atom lies at a depth of 0.0 Å for Zn, 0.2 Å for O and 2.5 Å for Sn", "hse06_gap_eV": 2.82, "r2scan_rvv10_gap_without_spin_orbit_coupling_eV": 1.53, "spin_orbit_coupling_included": true, "bare_ionisation_energy_eV": null, "bare_electron_affinity_eV": null}, "film": {"formula": "Ir3Ge7", "space_group": "Im-3m", "lattice_lengths_A": [8.674, 8.674, 8.674], "face": "(100)", "cells_in_the_ending": 1, "outer_planes_before_relaxing": "Ge₂, IrGe₄ at 0.7 Å, Ir₄Ge₄ at 2.2 Å", "on_the_relaxed_bare_face": "each element's outermost atom lies at a depth of 0.0 Å for Ge and 1.2 Å for Ir", "note": "The lattice lengths are the unstrained crystal's, and the bare levels the strained film's.", "bare_work_function_eV": 4.41}, "fit": "1 cell of Ir₃Ge₇(100) on 2 of Zn₂SnO₄(001), with [010] along [110], in 74.6 Å² and 228 atoms; the film is strained by +1.7% and −2.4% in the plane and +0.6% along its normal", "values": {"electron_barrier_eV": -0.05, "hole_barrier_eV": 2.87, "work_of_separation_J_per_m2": null, "shortest_distance_across_A": 1.89, "interface_dipole_eV": null}, "standard_errors": {"electron_barrier_eV": 0.2, "hole_barrier_eV": 0.2, "interface_dipole_eV": null}, "definitions": {"electron_barrier_eV": "The substrate's conduction edge less the Fermi level.", "hole_barrier_eV": "The Fermi level less the substrate's valence edge.", "work_of_separation_J_per_m2": "The energy to part the interface into two relaxed slabs, with the film still strained.", "shortest_distance_across_A": "The shortest distance between an atom of the substrate and one of the film.", "interface_dipole_eV": "How far joining raises the film's levels against the substrate's, from where a common vacuum level puts them.", "standard_errors": "Rough allowances for tied endings, a field in a slab, charge in r²SCAN's bands or a semimetal's gap on the k-mesh. They aren't statistical, and leave out the method's own error."}, "search": ["Zn₂SnO₄ ends, before relaxing and in one cell of its face, in Zn, Zn₂O₄ at 0.9 Å, Zn at 1.9 Å", "Ir₃Ge₇ ends, before relaxing and in one cell of its face, in Ge₂, IrGe₄ at 0.7 Å, Ir₄Ge₄ at 2.2 Å", "Zn₂SnO₄'s indices are on its ordered cell's axes, and its (001) is the (100) face of its parent spinel"], "other_endings": ["with Ir₃Ge₇ ending in IrGe₄, Ir₄Ge₄ at 1.5 Å, IrGe₄ at 2.9 Å, the search's own cells rank 0.05 J/m² behind in the same DFT, and that pair was taken no further", "with Ir₃Ge₇ ending in Ge, IrGe₄ at 0.7 Å, Ir₄Ge₄ at 2.2 Å (the cut goes through a plane of Ge₂, and leaves it partly filled, with Ge), the search's own cells rank 0.38 J/m² behind in the same DFT, and that pair was taken no further"], "bonding": "shortest distance across 1.89 Å (Ge–O, the film's atom first); contacts within 1.17 times their covalent radii and 0.7 Å of both atoms' shortest: Ge–O 5.4 per nm² at 1.89–1.95 Å, Ir–Zn 1.3 per nm² at 2.42 Å, Ge–Zn 4.0 per nm² at 2.43–2.65 Å", "structure": {"cell_A": [[5.984, 6.236, 0.0], [-5.984, 6.236, 0.0], [0.0, 0.0, 51.84]], "symbols": "O O Sn Sn O O Zn O O Zn Zn O O Zn O O Sn Sn O O Zn O O Zn Zn O O Zn O O Sn Sn O O Zn O O Zn Zn O O Zn O O Sn Sn O O Zn O O Zn Zn O O Zn O O Sn Sn O O Zn O O Zn Zn O O Zn O O Sn Sn O O Zn O O Zn Zn O O Zn O O Sn Sn O O Zn O O Zn Zn O O Zn O O Sn Sn O O Zn O O Zn Zn O O Zn O O Sn Sn O O Zn O O Zn Zn O O Zn O O Sn Sn O O Zn O O Zn Zn O O Zn O O Sn Sn O O Zn O O Zn Zn O O Zn O O Sn Sn O O Zn O O Zn Zn O O Zn Ge Ge Ge Ge Ir Ir Ir Ir Ir Ge Ge Ge Ge Ir Ge Ge Ge Ge Ge Ge Ge Ge Ge Ge Ir Ir Ir Ir Ir Ge Ge Ge Ge Ir Ge Ge Ge Ge Ge Ge Ge Ge Ge Ge Ir Ir Ir Ir Ir Ge Ge Ge Ge Ir Ge Ge Ge Ge Ge Ge", "substrate_atoms": 168, "positions_from_the_learned_potential_A": [[-1.34, 10.91, 6.79], [1.34, 4.68, 6.79], [-0.0, 12.47, 7.0], [-0.0, 3.12, 7.0], [1.32, 1.56, 6.85], [-1.32, 7.79, 6.85], [2.99, 4.67, 7.97], [-0.0, 0.1, 9.01], [-0.0, 3.01, 9.01], [-4.46, 7.79, 9.0], [-1.53, 7.79, 8.99], [-3.0, 9.27, 9.12], [-3.0, 6.32, 9.12], [-0.0, 4.68, 10.03], [-4.38, 7.79, 11.17], [-1.6, 7.79, 11.17], [-2.99, 9.35, 11.17], [-2.99, 6.24, 11.17], [4.38, 4.68, 11.21], [1.6, 4.68, 11.21], [0.0, 1.56, 12.39], [2.99, 3.22, 13.21], [2.99, 6.13, 13.21], [-1.5, 10.91, 13.34], [1.5, 4.68, 13.34], [0.0, 6.13, 13.46], [0.0, 3.22, 13.46], [-2.99, 7.79, 14.28], [-1.4, 10.91, 15.5], [1.4, 4.68, 15.5], [-5.98, 6.24, 15.5], [0.0, 3.12, 15.5], [1.4, 1.56, 15.51], [-1.4, 7.79, 15.51], [2.99, 4.68, 16.72], [0.0, 0.11, 17.54], [0.0, 3.01, 17.54], [-4.49, 7.79, 17.67], [-1.5, 7.79, 17.67], [-2.99, 9.25, 17.79], [-2.99, 6.34, 17.79], [0.0, 4.68, 18.61], [-4.39, 7.79, 19.83], [-1.59, 7.79, 19.83], [-2.99, 9.35, 19.83], [-2.99, 6.24, 19.83], [4.39, 4.68, 19.84], [1.59, 4.68, 19.84], [0.0, 1.56, 21.05], [2.99, 3.22, 21.87], [2.99, 6.13, 21.87], [-1.5, 10.91, 22.0], [1.5, 4.68, 22.0], [0.0, 6.13, 22.12], [0.0, 3.22, 22.12], [-2.99, 7.79, 22.94], [-1.4, 10.91, 24.16], [1.4, 4.68, 24.16], [-5.98, 6.24, 24.16], [0.0, 3.12, 24.16], [1.4, 1.56, 24.17], [-1.4, 7.79, 24.17], [2.99, 4.68, 25.38], [0.0, 0.11, 26.22], [-0.0, 3.01, 26.22], [1.48, 1.57, 26.29], [-1.52, 7.8, 26.29], [-3.03, 9.26, 26.46], [-3.04, 6.34, 26.45], [0.04, 4.69, 27.24], [-4.43, 7.8, 28.57], [-1.67, 7.8, 28.43], [2.93, 3.14, 28.49], [-3.06, 6.22, 28.47], [4.43, 4.63, 28.53], [1.58, 4.71, 28.56], [-0.02, 1.58, 29.76], [3.02, 3.24, 30.53], [3.11, 6.06, 30.54], [-1.36, 10.78, 30.63], [1.58, 4.77, 30.97], [0.05, 6.38, 30.86], [-0.02, 3.39, 30.94], [-3.28, 7.79, 31.47], [-1.34, 4.68, 6.79], [1.34, 10.91, 6.79], [-0.0, 6.23, 7.0], [-0.0, 9.36, 7.0], [1.32, 7.79, 6.85], [-1.32, 1.56, 6.85], [-2.99, 4.67, 7.97], [-0.0, 6.34, 9.01], [-0.0, 9.25, 9.01], [1.52, 7.79, 9.0], [4.45, 7.79, 8.99], [2.99, 9.27, 9.12], [2.99, 6.32, 9.12], [-0.0, 10.91, 10.03], [1.6, 7.79, 11.17], [4.38, 7.79, 11.17], [2.99, 9.35, 11.17], [2.99, 6.24, 11.17], [-1.6, 4.68, 11.21], [-4.38, 4.68, 11.21], [0.0, 7.79, 12.39], [-2.99, 3.22, 13.21], [-2.99, 6.13, 13.21], [-1.5, 4.68, 13.34], [-4.49, 4.68, 13.34], [0.0, 12.37, 13.46], [0.0, 9.46, 13.46], [2.99, 7.79, 14.28], [-1.4, 4.68, 15.5], [1.4, 10.91, 15.5], [0.0, 6.24, 15.5], [0.0, 9.35, 15.5], [1.4, 7.79, 15.51], [-1.4, 1.56, 15.51], [-2.99, 4.68, 16.72], [0.0, 6.34, 17.54], [0.0, 9.25, 17.54], [1.5, 7.79, 17.67], [-1.5, 1.56, 17.67], [2.99, 9.25, 17.79], [2.99, 6.34, 17.79], [0.0, 10.91, 18.61], [1.59, 7.79, 19.83], [4.39, 7.79, 19.83], [-2.99, 3.12, 19.83], [2.99, 6.24, 19.83], [-1.59, 4.68, 19.84], [-4.39, 4.68, 19.84], [0.0, 7.79, 21.05], [-2.99, 3.22, 21.87], [-2.99, 6.13, 21.87], [-1.5, 4.68, 22.0], [-4.49, 4.68, 22.0], [0.0, 12.37, 22.12], [0.0, 9.46, 22.12], [2.99, 7.79, 22.94], [-1.4, 4.68, 24.16], [1.4, 10.91, 24.16], [0.0, 6.24, 24.16], [0.0, 9.35, 24.16], [1.4, 7.79, 24.17], [-1.4, 1.56, 24.17], [-2.99, 4.68, 25.38], [0.0, 6.36, 26.21], [0.0, 9.23, 26.21], [1.53, 7.79, 26.29], [-1.49, 1.55, 26.3], [3.02, 9.25, 26.45], [3.02, 6.33, 26.48], [0.01, 10.9, 27.24], [1.67, 7.79, 28.46], [4.42, 7.79, 28.54], [-2.94, 3.14, 28.47], [3.03, 6.21, 28.5], [-1.56, 4.73, 28.49], [-4.41, 4.64, 28.55], [-0.01, 7.8, 29.38], [-2.89, 3.28, 30.49], [-2.96, 6.11, 30.5], [-1.34, 4.87, 30.56], [1.55, 10.77, 30.83], [0.03, 12.26, 30.97], [0.03, 9.23, 30.86], [3.12, 7.81, 31.48], [-4.0, 5.81, 45.03], [1.99, 3.61, 45.05], [0.07, 1.61, 45.03], [-2.08, 7.84, 45.03], [1.99, 7.83, 44.57], [-1.96, 9.95, 43.47], [-0.05, 11.96, 43.47], [-0.05, 3.72, 43.48], [-1.97, 5.73, 43.47], [0.36, 6.11, 44.2], [-2.37, 3.33, 44.21], [0.36, 9.56, 44.18], [3.61, 6.1, 44.22], [1.98, 7.85, 42.06], [1.98, 3.72, 42.1], [-4.0, 5.72, 42.1], [-1.97, 7.84, 42.18], [-0.05, 1.61, 42.18], [-1.01, 4.72, 41.39], [-1.01, 10.96, 41.39], [1.98, 5.81, 40.72], [1.98, 9.87, 40.72], [0.0, 7.84, 40.66], [3.96, 7.84, 40.67], [-4.01, 7.84, 40.61], [-1.97, 3.72, 39.22], [-0.06, 5.73, 39.22], [-0.06, 9.95, 39.22], [4.02, 5.74, 39.22], [-5.48, 6.28, 39.22], [-2.52, 9.41, 39.22], [0.5, 3.18, 39.22], [-2.52, 6.28, 39.22], [-4.02, 7.85, 37.84], [1.99, 9.93, 37.75], [2.0, 5.79, 37.71], [4.02, 7.83, 37.72], [0.01, 7.84, 37.83], [-1.01, 10.97, 37.02], [-0.99, 4.71, 37.06], [-4.01, 5.77, 36.35], [1.98, 3.67, 36.35], [0.0, 1.56, 36.1], [-1.98, 7.82, 36.36], [1.94, 7.89, 36.31], [-1.96, 9.87, 34.96], [-0.0, 11.88, 34.88], [-0.03, 3.74, 34.91], [-1.97, 5.74, 35.0], [0.51, 6.22, 34.83], [-2.46, 3.11, 34.86], [0.48, 9.4, 34.76], [3.64, 6.09, 34.25], [1.97, 7.76, 33.62], [2.05, 3.91, 33.45], [-3.78, 5.04, 33.42], [-2.01, 7.77, 33.53], [0.43, 0.51, 32.68], [-0.54, 2.73, 32.67], [0.12, 7.79, 32.1]], "relaxed_positions_A": [[-1.34, 10.91, 6.79], [1.34, 4.68, 6.79], [-0.0, 12.47, 7.0], [-0.0, 3.12, 7.0], [1.32, 1.56, 6.85], [-1.32, 7.79, 6.85], [2.99, 4.67, 7.97], [-0.0, 0.1, 9.01], [-0.0, 3.01, 9.01], [-4.46, 7.79, 9.0], [-1.53, 7.79, 8.99], [-3.0, 9.27, 9.12], [-3.0, 6.32, 9.12], [-0.0, 4.68, 10.03], [-4.38, 7.79, 11.17], [-1.6, 7.79, 11.17], [-2.99, 9.35, 11.17], [-2.99, 6.24, 11.17], [4.38, 4.68, 11.21], [1.6, 4.68, 11.21], [0.0, 1.56, 12.39], [2.99, 3.22, 13.21], [2.99, 6.13, 13.21], [-1.5, 10.91, 13.34], [1.5, 4.68, 13.34], [0.0, 6.13, 13.46], [0.0, 3.22, 13.46], [-2.99, 7.79, 14.28], [-1.4, 10.91, 15.5], [1.4, 4.68, 15.5], [-5.98, 6.24, 15.5], [0.0, 3.12, 15.5], [1.4, 1.56, 15.51], [-1.4, 7.79, 15.51], [2.99, 4.68, 16.72], [0.0, 0.11, 17.54], [0.0, 3.01, 17.54], [-4.49, 7.79, 17.67], [-1.5, 7.79, 17.67], [-2.99, 9.25, 17.79], [-2.99, 6.34, 17.79], [0.0, 4.68, 18.61], [-4.39, 7.79, 19.83], [-1.59, 7.79, 19.83], [-2.99, 9.35, 19.83], [-2.99, 6.24, 19.83], [4.39, 4.68, 19.84], [1.59, 4.68, 19.84], [0.0, 1.56, 21.05], [2.99, 3.22, 21.87], [2.99, 6.13, 21.87], [-1.5, 10.91, 22.0], [1.5, 4.68, 22.0], [0.0, 6.13, 22.12], [0.0, 3.22, 22.12], [-2.99, 7.79, 22.94], [-1.4, 10.91, 24.16], [1.4, 4.68, 24.16], [-5.98, 6.24, 24.16], [0.0, 3.12, 24.16], [1.4, 1.56, 24.17], [-1.4, 7.79, 24.17], [2.99, 4.68, 25.38], [0.0, 0.1, 26.2], [0.0, 3.01, 26.2], [1.49, 1.57, 26.31], [-1.52, 7.8, 26.3], [-3.03, 9.26, 26.46], [-3.03, 6.34, 26.44], [0.04, 4.69, 27.25], [-4.44, 7.8, 28.55], [-1.67, 7.8, 28.4], [2.93, 3.14, 28.5], [-3.06, 6.22, 28.47], [4.43, 4.63, 28.51], [1.58, 4.7, 28.51], [-0.03, 1.57, 29.78], [3.03, 3.21, 30.52], [3.12, 6.05, 30.53], [-1.33, 10.79, 30.63], [1.62, 4.74, 31.07], [0.06, 6.4, 30.84], [-0.02, 3.39, 30.92], [-3.27, 7.77, 31.52], [-1.34, 4.68, 6.79], [1.34, 10.91, 6.79], [-0.0, 6.23, 7.0], [-0.0, 9.36, 7.0], [1.32, 7.79, 6.85], [-1.32, 1.56, 6.85], [-2.99, 4.67, 7.97], [-0.0, 6.34, 9.01], [-0.0, 9.25, 9.01], [1.52, 7.79, 9.0], [4.45, 7.79, 8.99], [2.99, 9.27, 9.12], [2.99, 6.32, 9.12], [-0.0, 10.91, 10.03], [1.6, 7.79, 11.17], [4.38, 7.79, 11.17], [2.99, 9.35, 11.17], [2.99, 6.24, 11.17], [-1.6, 4.68, 11.21], [-4.38, 4.68, 11.21], [0.0, 7.79, 12.39], [-2.99, 3.22, 13.21], [-2.99, 6.13, 13.21], [-1.5, 4.68, 13.34], [-4.49, 4.68, 13.34], [0.0, 12.37, 13.46], [0.0, 9.46, 13.46], [2.99, 7.79, 14.28], [-1.4, 4.68, 15.5], [1.4, 10.91, 15.5], [0.0, 6.24, 15.5], [0.0, 9.35, 15.5], [1.4, 7.79, 15.51], [-1.4, 1.56, 15.51], [-2.99, 4.68, 16.72], [0.0, 6.34, 17.54], [0.0, 9.25, 17.54], [1.5, 7.79, 17.67], [-1.5, 1.56, 17.67], [2.99, 9.25, 17.79], [2.99, 6.34, 17.79], [0.0, 10.91, 18.61], [1.59, 7.79, 19.83], [4.39, 7.79, 19.83], [-2.99, 3.12, 19.83], [2.99, 6.24, 19.83], [-1.59, 4.68, 19.84], [-4.39, 4.68, 19.84], [0.0, 7.79, 21.05], [-2.99, 3.22, 21.87], [-2.99, 6.13, 21.87], [-1.5, 4.68, 22.0], [-4.49, 4.68, 22.0], [0.0, 12.37, 22.12], [0.0, 9.46, 22.12], [2.99, 7.79, 22.94], [-1.4, 4.68, 24.16], [1.4, 10.91, 24.16], [0.0, 6.24, 24.16], [0.0, 9.35, 24.16], [1.4, 7.79, 24.17], [-1.4, 1.56, 24.17], [-2.99, 4.68, 25.38], [0.0, 6.36, 26.19], [0.01, 9.24, 26.2], [1.53, 7.79, 26.3], [-1.48, 1.55, 26.33], [3.02, 9.25, 26.44], [3.03, 6.33, 26.47], [0.01, 10.9, 27.26], [1.67, 7.79, 28.43], [4.42, 7.78, 28.52], [-2.95, 3.14, 28.47], [3.02, 6.2, 28.51], [-1.56, 4.73, 28.46], [-4.41, 4.65, 28.51], [-0.01, 7.81, 29.38], [-2.9, 3.27, 30.47], [-2.93, 6.11, 30.49], [-1.31, 4.88, 30.54], [1.59, 10.77, 30.92], [0.06, 12.27, 30.95], [0.03, 9.24, 30.85], [3.17, 7.79, 31.49], [-4.0, 5.82, 45.04], [1.99, 3.62, 45.06], [0.08, 1.61, 45.04], [-2.08, 7.84, 45.04], [1.99, 7.84, 44.58], [-1.96, 9.95, 43.48], [-0.05, 11.97, 43.48], [-0.05, 3.72, 43.48], [-1.96, 5.73, 43.48], [0.36, 6.11, 44.21], [-2.37, 3.33, 44.22], [0.37, 9.56, 44.19], [3.61, 6.1, 44.23], [1.98, 7.85, 42.07], [1.99, 3.72, 42.11], [-4.0, 5.73, 42.11], [-1.97, 7.84, 42.18], [-0.05, 1.61, 42.19], [-1.01, 4.72, 41.4], [-1.01, 10.96, 41.4], [1.98, 5.81, 40.73], [1.98, 9.88, 40.73], [0.01, 7.84, 40.67], [3.96, 7.84, 40.67], [-4.0, 7.85, 40.62], [-1.96, 3.72, 39.23], [-0.05, 5.73, 39.23], [-0.06, 9.95, 39.23], [4.02, 5.74, 39.23], [-5.48, 6.28, 39.23], [-2.51, 9.41, 39.23], [0.5, 3.18, 39.23], [-2.52, 6.28, 39.23], [-4.03, 7.85, 37.85], [1.98, 9.93, 37.76], [2.0, 5.81, 37.71], [4.0, 7.84, 37.75], [-0.0, 7.85, 37.84], [-1.02, 10.98, 37.04], [-1.0, 4.72, 37.08], [-4.03, 5.79, 36.35], [1.96, 3.67, 36.35], [0.01, 1.57, 36.11], [-2.0, 7.83, 36.36], [1.93, 7.9, 36.31], [-1.97, 9.9, 34.95], [-0.01, 11.9, 34.85], [-0.04, 3.75, 34.88], [-1.96, 5.73, 35.0], [0.51, 6.23, 34.8], [-2.46, 3.1, 34.88], [0.48, 9.41, 34.8], [3.65, 6.11, 34.21], [1.98, 7.79, 33.59], [2.03, 3.92, 33.5], [-3.81, 4.92, 33.47], [-1.99, 7.77, 33.59], [0.47, 0.54, 32.69], [-0.6, 2.74, 32.66], [0.14, 7.8, 32.1]], "largest_force_eV_per_A": 0.021}, "notes_on_the_results": {"warnings": ["The Fermi level has reached r²SCAN's own conduction band, whose carriers hold it back, so the barriers are less sure. The edges are read just behind the relaxed atoms.", "A negative barrier's size isn't reliable, since the edges were corrected after the charge had settled, and the k-mesh misses the band's extremum. It means that there is little or no barrier, and that the other is about the gap.", "The joined cell has rearranged, moving an atom of Ge in Ir₃Ge₇ by 3.4 Å, and another search could end elsewhere.", "The crystals have begun to react or mix, and the values include that. These atoms have lost at least half of their shortest bonds to their own crystal, and are bonded to the other: 1 Ge of Ir₃Ge₇ (from Ir to O).", "Alone, the slab of Zn₂SnO₄ has rearranged, moving an atom of Zn by 1.3 Å. Its bare levels are that slab's, and the work is measured against it.", "Alone, the slab of Ir₃Ge₇ has rearranged, moving an atom of Ge by 3.3 Å. Its bare levels are that slab's, and the work is measured against it.", "The joined cell is the search's own, and wasn't started again from the lower bare film, so it may not be the lowest. A lower one would have a higher work, and could have another line-up and dipole.", "The comparison with measurements had each search's own bare slabs and joined cell, so it doesn't test a work that is found this way."], "why_null": "Values of bare_ionisation_energy_eV, bare_electron_affinity_eV, work_of_separation_J_per_m2 and interface_dipole_eV that aren't known to be sound are left out."}, "run_times": ["structure search with the learned potential PET-MAD and D3 (228 atoms): 1,156 s on 16 vCPUs (AMD EPYC).", "r²SCAN+rVV10 potentials and edges of a bulk crystal in our DFT code (14 atoms): 10 s on 16 vCPUs (AMD EPYC).", "HSE06 band edges of a bulk crystal in our DFT code (14 atoms): 15 s on 16 vCPUs (AMD EPYC).", "r²SCAN+rVV10 relaxation of a slab in our DFT code, 7 runs (60 to 228 atoms): 112 to 1,323 s each on 16 vCPUs (Intel Xeon).", "r²SCAN+rVV10 single point of a slab in our DFT code, 3 runs (228 atoms): 383 to 450 s each on 60 vCPUs (Intel Xeon).", "r²SCAN+rVV10 single point of a slab in our DFT code, 4 runs (60 to 168 atoms): 81 to 271 s each on 16 vCPUs (Intel Xeon).", "r²SCAN+rVV10 relaxation of the film that starts from the table's slab in our DFT code (60 atoms): 90 s on 16 vCPUs (Intel Xeon).", "r²SCAN+rVV10 single point of the film that starts from the table's slab in our DFT code (60 atoms): 153 s on 16 vCPUs (Intel Xeon).", "HSE06 band edges of Zn₂SnO₄, at listed points and over the zone, in our DFT code (14 atoms): 13 s on 16 vCPUs (Intel Xeon)."]}